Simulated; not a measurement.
{"material": "Fm-3m BaO(100) on R-3m NaLuS₂(10-14)", "family": "junctions of semiconductors and insulators", "design": {"substrate": "NaLuS2", "film": "BaO", "fit": 1}, "method": "One abrupt interface between two stoichiometric slabs in vacuum, at 0 K, with the film strained to the substrate. Indices are on the axes of each space group's standard setting. Each crystal was relaxed beforehand in r²SCAN+rVV10 in VASP. The learned potential PET-MAD ranked its faces and endings, and with D3 chose the arrangement, and but for magnetic metals and some other magnets set the film's thinning and inner displacements and each slab's far face, which DFT holds as they are. r²SCAN+rVV10 in our DFT code (PAW, 480 eV, dipole correction) relaxed up to 6 Å on each side of the interface, and the same atoms of each slab alone, for up to three pairs of endings. The values are those of the pair with the highest work of separation less the cost of its two cuts, which is the potential's less what the bare slabs gain in DFT. Band edges are those of the unstrained bulk crystals in HSE06, plus any spin–orbit shift from r²SCAN in VASP, lined up by the atoms' potentials in each slab's middle, and followed to the interface along any field there.", "check_against_measurements": {"summary": "The valence offsets were compared with published measurements on 103 pairs, whatever face was measured, and the conduction offsets on 40, many of them derived from measured gaps. They were 0.91 and 0.93 eV off (root mean square). Half of the valence offsets were within 0.38 eV, but 19 missed by over 1 eV, and the worst by 3.9 eV. Sorted afterwards, those with a face that is said to be made neutral by a partly filled plane, or with a warning of a field, did no better than predicting no change, and those with a gap of over 6 eV were about 1.2 eV off. The work and the dipole are unchecked. About a fifth of the library was added after this comparison: most of its magnets, ordered alloys and semimetals, every crystal of over 24 atoms, and those with Pr, Nd or a noble gas.", "properties": {"valence offset": {"bar": "missed, with a mean error in a change of 0.92 eV, against a bar of 0.35 and 1.76 for predicting no change", "least_change_taken_as_resolved": "0.95 eV"}, "conduction offset": {"bar": "missed, with a mean error in a change of 0.70 eV, against a bar of 0.35 and 1.42 for predicting no change", "least_change_taken_as_resolved": "0.95 eV"}}}, "known_limit": "Where our DFT code holds a lanthanide's 4f shell in the core, it uses pslibrary's PAW files with an added f projector. That projector was set by agreement with VASP, so a repeat in VASP isn't wholly independent. Our DFT code often warns that a k-mesh, which is shifted off Γ, lacks the crystal's symmetry. For 107 bulk crystals with that warning, the HSE06 gaps were within 0.1 eV of VASP's. Its effect on the slabs is untested.", "warnings": ["The 4f electrons of Lu are held in the core, as for a trivalent atom, by pslibrary's PAW files with an added f projector that was set by agreement with VASP.", "Nothing tests how far the two crystals would react in time, or whether this interface could be grown. Other faces, endings or oxygen contents can give very different values."], "substrate": {"formula": "NaLuS2", "space_group": "R-3m", "lattice_lengths_A": [3.865, 3.865, 19.616], "face": "(10-14)", "cells_in_the_ending": 1, "outer_planes_before_relaxing": "NaLuS₂, NaLuS₂ at 2.9 Å", "on_the_relaxed_bare_face": "each element's outermost atom lies at a depth of 0.0 Å for S, 0.1 Å for Na and 0.3 Å for Lu", "hse06_gap_eV": 3.25, "r2scan_rvv10_gap_without_spin_orbit_coupling_eV": 2.73, "spin_orbit_coupling_included": true, "bare_ionisation_energy_eV": 5.74, "bare_electron_affinity_eV": 2.5}, "film": {"formula": "BaO", "space_group": "Fm-3m", "lattice_lengths_A": [5.516, 5.516, 5.516], "face": "(100)", "cells_in_the_ending": 1, "outer_planes_before_relaxing": "BaO, BaO at 2.8 Å", "on_the_relaxed_bare_face": "each element's outermost atom lies at a depth of 0.0 Å for Ba and 0.1 Å for O", "note": "The lattice lengths are the unstrained crystal's, and the bare levels the strained film's.", "hse06_gap_eV": 3.23, "r2scan_rvv10_gap_without_spin_orbit_coupling_eV": 2.27, "spin_orbit_coupling_included": true, "bare_ionisation_energy_eV": 4.09, "bare_electron_affinity_eV": 0.87}, "fit": "2 cells of BaO(100) on 1 of NaLuS₂(10-14), with [011] along [1-210], in 30.6 Å² and 56 atoms; the film is strained by +1.5% and −0.9% in the plane and +0.0% along its normal", "values": {"valence_offset_eV": -1.46, "conduction_offset_eV": -1.49, "work_of_separation_J_per_m2": 1.18, "shortest_distance_across_A": 2.15, "interface_dipole_eV": -3.11, "alignment": "staggered (type II), with the lower conduction edge in BaO and the higher valence edge in NaLuS₂"}, "standard_errors": {}, "definitions": {"valence_offset_eV": "The film's valence edge less the substrate's.", "conduction_offset_eV": "The film's conduction edge less the substrate's.", "work_of_separation_J_per_m2": "The energy to part the interface into two relaxed slabs, with the film still strained.", "shortest_distance_across_A": "The shortest distance between an atom of the substrate and one of the film.", "interface_dipole_eV": "How far joining raises the film's levels against the substrate's, from where a common vacuum level puts them."}, "search": ["the learned potential PET-MAD, with D3's dispersion, relaxed 32 placings, and has a work of separation of 1.26 J/m² for this one", "NaLuS₂ ends, before relaxing and in one cell of its face, in NaLuS₂, NaLuS₂ at 2.9 Å", "BaO ends, before relaxing and in one cell of its face, in BaO, BaO at 2.8 Å"], "other_endings": [], "bonding": "shortest distance across 2.15 Å (O–Lu, the film's atom first); contacts within 1.17 times their covalent radii and 0.7 Å of both atoms' shortest: O–Lu 3.3 per nm² at 2.15 Å, Ba–S 6.5 per nm² at 2.95–2.99 Å", "structure": {"cell_A": [[3.865, 0.0, 0.0], [0.0, 7.917, 0.0], [0.0, 0.0, 50.4]], "symbols": "S Na Lu S S Na Lu S S Na Lu S S Na Lu S S Na Lu S S Na Lu S S Na Lu S Ba O Ba O Ba O Ba O Ba O Ba O Ba O Ba O Ba O Ba O Ba O Ba O Ba O Ba O", "substrate_atoms": 28, "positions_from_the_learned_potential_A": [[1.94, 6.63, 7.06], [0.0, 4.53, 7.18], [0.0, 0.44, 7.39], [1.93, 2.33, 7.29], [0.0, 0.58, 9.96], [1.93, 6.38, 9.94], [1.93, 2.47, 9.96], [0.0, 4.3, 10.06], [1.93, 2.48, 12.66], [3.86, 0.37, 12.75], [3.86, 4.33, 12.75], [1.93, 6.18, 12.83], [3.86, 4.36, 15.42], [1.93, 2.26, 15.51], [1.93, 6.21, 15.51], [3.86, 0.15, 15.6], [1.93, 6.25, 18.19], [3.86, 4.14, 18.28], [3.86, 0.18, 18.28], [1.93, 2.03, 18.36], [0.0, 0.2, 20.93], [1.93, 5.97, 21.04], [1.94, 2.09, 21.04], [0.0, 3.88, 21.18], [1.93, 2.03, 23.74], [0.0, 7.82, 23.68], [0.0, 3.95, 24.04], [1.94, 5.77, 23.81], [1.95, 5.88, 43.34], [0.01, 7.85, 43.2], [0.02, 7.86, 40.62], [1.94, 5.88, 40.67], [1.95, 5.88, 37.84], [0.01, 7.86, 37.84], [0.01, 7.86, 35.08], [1.95, 5.88, 35.08], [1.95, 5.88, 32.32], [0.01, 7.86, 32.32], [0.01, 7.87, 29.58], [1.94, 5.81, 29.55], [1.95, 1.84, 26.75], [0.0, 7.86, 26.99], [1.95, 1.92, 43.34], [0.01, 3.89, 43.2], [0.02, 3.91, 40.62], [1.94, 1.93, 40.67], [1.95, 1.92, 37.84], [0.01, 3.9, 37.84], [0.01, 3.9, 35.08], [1.95, 1.92, 35.08], [1.95, 1.92, 32.32], [0.01, 3.9, 32.32], [0.02, 3.9, 29.61], [1.94, 1.99, 29.53], [1.95, 5.97, 26.78], [3.86, 3.88, 26.19]], "relaxed_positions_A": [[1.94, 6.63, 7.06], [0.0, 4.53, 7.18], [0.0, 0.44, 7.39], [1.93, 2.33, 7.29], [0.0, 0.58, 9.96], [1.93, 6.38, 9.94], [1.93, 2.47, 9.96], [0.0, 4.3, 10.06], [1.93, 2.48, 12.66], [3.86, 0.37, 12.75], [3.86, 4.33, 12.75], [1.93, 6.18, 12.83], [3.86, 4.36, 15.42], [1.93, 2.26, 15.51], [1.93, 6.21, 15.51], [3.86, 0.15, 15.6], [1.93, 6.25, 18.19], [3.86, 4.14, 18.28], [3.86, 0.18, 18.28], [1.93, 2.03, 18.36], [0.0, 0.22, 20.93], [1.93, 5.97, 21.02], [1.93, 2.09, 21.03], [0.0, 3.88, 21.21], [1.93, 2.04, 23.75], [0.0, 7.82, 23.64], [0.0, 3.95, 24.04], [1.93, 5.78, 23.83], [1.94, 5.88, 43.35], [0.0, 7.85, 43.22], [0.01, 7.87, 40.63], [1.93, 5.89, 40.69], [1.94, 5.88, 37.85], [0.01, 7.86, 37.85], [0.01, 7.86, 35.1], [1.94, 5.88, 35.1], [1.94, 5.88, 32.34], [0.01, 7.86, 32.34], [0.01, 7.87, 29.59], [1.94, 5.8, 29.61], [1.94, 1.85, 26.74], [0.0, 7.87, 27.05], [1.94, 1.92, 43.35], [0.0, 3.9, 43.22], [0.01, 3.91, 40.63], [1.93, 1.93, 40.69], [1.94, 1.93, 37.85], [0.01, 3.91, 37.85], [0.01, 3.91, 35.1], [1.94, 1.93, 35.1], [1.94, 1.93, 32.34], [0.01, 3.91, 32.34], [0.01, 3.9, 29.61], [1.94, 2.0, 29.58], [1.94, 5.96, 26.78], [3.87, 3.88, 26.19]], "largest_force_eV_per_A": 0.01}, "run_times": ["structure search with the learned potential PET-MAD and D3 (56 atoms): 86 s on 16 vCPUs (AMD EPYC).", "r²SCAN+rVV10 potentials and edges of a bulk crystal in our DFT code (4 atoms): 4 s on 16 vCPUs (AMD EPYC).", "HSE06 band edges of a bulk crystal in our DFT code (4 atoms): 17 s on 16 vCPUs (AMD EPYC).", "r²SCAN+rVV10 potentials and edges of a bulk crystal in our DFT code (2 atoms): 4 s on 16 vCPUs (AMD EPYC).", "HSE06 band edges of a bulk crystal in our DFT code (2 atoms): 5 s on 16 vCPUs (AMD EPYC).", "r²SCAN+rVV10 relaxation of a slab in our DFT code, 2 runs (28 to 56 atoms): 43 to 218 s each on 16 vCPUs (AMD EPYC, Intel Xeon).", "r²SCAN+rVV10 single point of a slab in our DFT code, 2 runs (28 to 56 atoms): 39 to 110 s each on 16 vCPUs (AMD EPYC, Intel Xeon).", "r²SCAN+rVV10 relaxation of a slab in our DFT code (28 atoms): 28 s on 16 vCPUs (AMD EPYC).", "r²SCAN+rVV10 single point of a slab in our DFT code (28 atoms): 13 s on 16 vCPUs (AMD EPYC)."]}